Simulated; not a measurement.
{"material": "F-43m GaP(110) on P6₃mc AlN(11-20)", "family": "junctions of semiconductors and insulators", "design": {"substrate": "AlN", "film": "GaP", "fit": 1}, "method": "One abrupt interface between two stoichiometric slabs in vacuum, at 0 K, with the film strained to the substrate. Indices are on the axes of each space group's standard setting. Each crystal was relaxed beforehand in r²SCAN+rVV10 in VASP. The learned potential PET-MAD ranked its faces and endings, and with D3 chose the arrangement, and but for magnetic metals and some other magnets set the film's thinning and inner displacements and each slab's far face, which DFT holds as they are. r²SCAN+rVV10 in our DFT code (PAW, 480 eV, dipole correction) relaxed up to 6 Å on each side of the interface, and the same atoms of each slab alone, for up to three pairs of endings. The values are those of the pair with the highest work of separation less the cost of its two cuts, which is the potential's less what the bare slabs gain in DFT. Band edges are those of the unstrained bulk crystals in HSE06, plus any spin–orbit shift from r²SCAN in VASP, lined up by the atoms' potentials in each slab's middle, and followed to the interface along any field there.", "check_against_measurements": {"summary": "The valence offsets were compared with published measurements on 103 pairs, whatever face was measured, and the conduction offsets on 40, many of them derived from measured gaps. They were 0.91 and 0.93 eV off (root mean square). Half of the valence offsets were within 0.38 eV, but 19 missed by over 1 eV, and the worst by 3.9 eV. Sorted afterwards, those with a face that is said to be made neutral by a partly filled plane, or with a warning of a field, did no better than predicting no change, and those with a gap of over 6 eV were about 1.2 eV off. The work and the dipole are unchecked. About a fifth of the library was added after this comparison: most of its magnets, ordered alloys and semimetals, every crystal of over 24 atoms, and those with Pr, Nd or a noble gas.", "properties": {"valence offset": {"bar": "missed, with a mean error in a change of 0.92 eV, against a bar of 0.35 and 1.76 for predicting no change", "least_change_taken_as_resolved": "0.95 eV"}, "conduction offset": {"bar": "missed, with a mean error in a change of 0.70 eV, against a bar of 0.35 and 1.42 for predicting no change", "least_change_taken_as_resolved": "0.95 eV"}}}, "known_limit": "Our DFT code often warns that a k-mesh, which is shifted off Γ, lacks the crystal's symmetry. For 107 bulk crystals with that warning, the HSE06 gaps were within 0.1 eV of VASP's. Its effect on the slabs is untested.", "warnings": ["Nothing tests how far the two crystals would react in time, or whether this interface could be grown. Other faces, endings or oxygen contents can give very different values."], "substrate": {"formula": "AlN", "space_group": "P6_3mc", "lattice_lengths_A": [3.102, 3.102, 4.972], "face": "(11-20)", "cells_in_the_ending": 1, "outer_planes_before_relaxing": "Al₂N₂, Al₂N₂ at 1.6 Å", "on_the_relaxed_bare_face": "each element's outermost atom lies at a depth of 0.0 Å for N and 0.2 Å for Al", "hse06_gap_eV": 5.64, "r2scan_rvv10_gap_without_spin_orbit_coupling_eV": 4.88, "spin_orbit_coupling_included": false, "bare_ionisation_energy_eV": 6.85, "bare_electron_affinity_eV": 1.2}, "film": {"formula": "GaP", "space_group": "F-43m", "lattice_lengths_A": [5.434, 5.434, 5.434], "face": "(110)", "cells_in_the_ending": 1, "outer_planes_before_relaxing": "GaP, GaP at 1.9 Å", "on_the_relaxed_bare_face": "each element's outermost atom lies at a depth of 0.0 Å for P and 0.6 Å for Ga", "note": "The lattice lengths are the unstrained crystal's, and the bare levels the strained film's.", "hse06_gap_eV": 2.21, "r2scan_rvv10_gap_without_spin_orbit_coupling_eV": 1.79, "spin_orbit_coupling_included": true, "bare_ionisation_energy_eV": 5.68, "bare_electron_affinity_eV": 3.46}, "fit": "4 cells of GaP(110) on 3 of AlN(11-20), with [001] along [1-100], in 80.1 Å² and 224 atoms; the film is strained by −1.1% and −3.0% in the plane and +1.1% along its normal", "values": {"valence_offset_eV": 2.16, "conduction_offset_eV": -1.27, "work_of_separation_J_per_m2": 1.21, "shortest_distance_across_A": 1.82, "interface_dipole_eV": 0.99, "alignment": "straddling (type I), with the lower conduction edge in GaP and the higher valence edge in GaP"}, "standard_errors": {}, "definitions": {"valence_offset_eV": "The film's valence edge less the substrate's.", "conduction_offset_eV": "The film's conduction edge less the substrate's.", "work_of_separation_J_per_m2": "The energy to part the interface into two relaxed slabs, with the film still strained.", "shortest_distance_across_A": "The shortest distance between an atom of the substrate and one of the film.", "interface_dipole_eV": "How far joining raises the film's levels against the substrate's, from where a common vacuum level puts them."}, "search": ["the learned potential PET-MAD, with D3's dispersion, relaxed 32 placings, and has a work of separation of 1.20 J/m² for this one", "AlN ends, before relaxing and in one cell of its face, in Al₂N₂, Al₂N₂ at 1.6 Å", "GaP ends, before relaxing and in one cell of its face, in GaP, GaP at 1.9 Å"], "other_endings": [], "bonding": "shortest distance across 1.82 Å (P–N, the film's atom first); contacts within 1.17 times their covalent radii and 0.7 Å of both atoms' shortest: P–N 2.5 per nm² at 1.82 Å, Ga–N 3.7 per nm² at 1.95–2.20 Å, P–Al 3.7 per nm² at 2.32–2.36 Å, Ga–Al 3.7 per nm² at 2.37–2.69 Å", "structure": {"cell_A": [[0.0, 5.372, 0.0], [-14.915, 0.0, 0.0], [0.0, 0.0, 50.4]], "symbols": "Al Al N N Al Al N N Al Al N N Al Al N N Al Al N N Al Al N N Al Al N N Al Al N N Al Al N N Al Al N N Al Al N N Al Al N N Al Al N N Al Al N N Al Al N N Al Al N N Al Al N N Al Al N N Al Al N N Al Al N N Al Al N N Al Al N N Al Al N N Al Al N N Al Al N N Al Al N N Al Al N N Al Al N N Al Al N N Al Al N N Al Al N N Al Al N N Al Al N N Al Al N N Al Al N N Al Al N N Ga P Ga P Ga P Ga P Ga P Ga P Ga P Ga P Ga P Ga P Ga P Ga P Ga P Ga P Ga P Ga P Ga P Ga P Ga P Ga P Ga P Ga P Ga P Ga P Ga P Ga P Ga P Ga P Ga P Ga P Ga P Ga P Ga P Ga P Ga P Ga P Ga P Ga P Ga P Ga P", "substrate_atoms": 144, "positions_from_the_learned_potential_A": [[-5.07, 0.73, 7.12], [-7.56, 4.64, 7.12], [-6.84, 0.9, 6.95], [-9.32, 4.48, 6.95], [-4.97, 3.57, 8.43], [-7.46, 1.8, 8.44], [-6.87, 3.58, 8.47], [-9.35, 1.79, 8.47], [-4.98, 0.89, 10.05], [-7.47, 4.48, 10.05], [-6.88, 0.91, 10.03], [-9.37, 4.47, 10.03], [-4.98, 3.58, 11.58], [-7.47, 1.79, 11.58], [-6.88, 3.58, 11.58], [-9.36, 1.79, 11.58], [-4.98, 0.9, 13.13], [-7.47, 4.48, 13.13], [-6.88, 0.9, 13.13], [-9.36, 4.48, 13.13], [-4.98, 3.58, 14.68], [-7.47, 1.79, 14.68], [-6.88, 3.58, 14.68], [-9.36, 1.79, 14.68], [-4.98, 0.9, 16.23], [-7.47, 4.48, 16.23], [-6.88, 0.9, 16.23], [-9.36, 4.48, 16.23], [-4.98, 3.58, 17.78], [-7.47, 1.79, 17.78], [-6.88, 3.58, 17.78], [-9.36, 1.79, 17.78], [-4.98, 0.89, 19.31], [-7.47, 4.48, 19.33], [-6.88, 0.9, 19.35], [-9.35, 4.47, 19.37], [-4.98, 3.56, 20.85], [-7.48, 1.81, 20.86], [-6.87, 3.59, 20.94], [-9.36, 1.77, 20.96], [-4.92, 0.85, 22.38], [-7.46, 4.55, 22.44], [-6.81, 0.93, 22.45], [-9.32, 4.44, 22.54], [-4.8, 3.48, 23.94], [-7.42, 1.97, 23.81], [-6.7, 3.68, 24.11], [-9.21, 1.79, 24.07], [-0.1, 0.73, 7.12], [-2.59, 4.64, 7.12], [-1.86, 0.9, 6.95], [-4.35, 4.48, 6.95], [-14.91, 3.57, 8.43], [-2.48, 1.8, 8.44], [-1.89, 3.58, 8.47], [-4.38, 1.79, 8.47], [-0.01, 0.89, 10.05], [-2.49, 4.48, 10.05], [-1.91, 0.91, 10.03], [-4.39, 4.47, 10.03], [-0.01, 3.58, 11.58], [-2.49, 1.79, 11.58], [-1.9, 3.58, 11.58], [-4.39, 1.79, 11.58], [-0.01, 0.9, 13.13], [-2.49, 4.48, 13.13], [-1.91, 0.9, 13.13], [-4.39, 4.48, 13.13], [-0.01, 3.58, 14.68], [-2.49, 1.79, 14.68], [-1.91, 3.58, 14.68], [-4.39, 1.79, 14.68], [-0.01, 0.9, 16.23], [-2.49, 4.48, 16.23], [-1.91, 0.9, 16.23], [-4.39, 4.48, 16.23], [-0.01, 3.58, 17.78], [-2.49, 1.79, 17.78], [-1.91, 3.58, 17.78], [-4.39, 1.79, 17.78], [-0.0, 0.9, 19.32], [-2.49, 4.49, 19.31], [-1.9, 0.89, 19.32], [-4.4, 4.48, 19.34], [-0.01, 3.58, 20.86], [-2.5, 1.81, 20.83], [-1.91, 3.59, 20.87], [-4.39, 1.78, 20.86], [-0.05, 0.91, 22.39], [-2.48, 4.52, 22.37], [-1.94, 0.92, 22.37], [-4.37, 4.44, 22.42], [-14.89, 3.62, 23.99], [-2.43, 1.78, 23.94], [-1.97, 3.69, 24.04], [-4.34, 1.7, 23.94], [-10.05, 0.73, 7.12], [-12.53, 4.64, 7.12], [-11.81, 0.9, 6.95], [-14.29, 4.48, 6.95], [-9.94, 3.57, 8.43], [-12.43, 1.8, 8.44], [-11.84, 3.58, 8.47], [-14.32, 1.79, 8.47], [-9.95, 0.89, 10.05], [-12.44, 4.48, 10.05], [-11.85, 0.91, 10.03], [-14.34, 4.47, 10.03], [-9.95, 3.58, 11.58], [-12.44, 1.79, 11.58], [-11.85, 3.58, 11.58], [-14.33, 1.79, 11.58], [-9.95, 0.9, 13.13], [-12.44, 4.48, 13.13], [-11.85, 0.9, 13.13], [-14.34, 4.48, 13.13], [-9.95, 3.58, 14.68], [-12.44, 1.79, 14.68], [-11.85, 3.58, 14.68], [-14.34, 1.79, 14.68], [-9.95, 0.9, 16.23], [-12.44, 4.48, 16.23], [-11.85, 0.9, 16.23], [-14.34, 4.48, 16.23], [-9.95, 3.58, 17.78], [-12.44, 1.79, 17.78], [-11.85, 3.58, 17.78], [-14.34, 1.79, 17.78], [-9.96, 0.89, 19.34], [-12.44, 4.48, 19.31], [-11.84, 0.89, 19.32], [-14.34, 4.48, 19.33], [-9.97, 3.57, 20.92], [-12.43, 1.78, 20.87], [-11.85, 3.57, 20.82], [-14.33, 1.8, 20.87], [-9.99, 0.85, 22.51], [-12.49, 4.42, 22.39], [-11.86, 0.81, 22.4], [-14.4, 4.5, 22.42], [-10.14, 3.46, 23.97], [-12.59, 1.77, 23.88], [-11.89, 3.39, 23.72], [-14.48, 1.83, 23.95], [-10.3, 2.96, 42.82], [-8.43, 1.8, 43.45], [-8.43, 0.66, 41.36], [-10.29, 4.65, 41.25], [-10.29, 3.32, 39.31], [-8.43, 1.94, 39.36], [-8.43, 0.65, 37.4], [-10.29, 4.65, 37.4], [-10.29, 3.34, 35.46], [-8.43, 1.97, 35.46], [-8.43, 0.65, 33.52], [-10.29, 4.65, 33.52], [-10.29, 3.34, 31.58], [-8.43, 1.97, 31.58], [-8.39, 0.65, 29.64], [-10.28, 4.69, 29.71], [-10.31, 3.27, 27.9], [-8.37, 2.01, 27.71], [-8.83, 0.81, 25.79], [-10.3, 4.54, 26.02], [-14.02, 2.96, 42.82], [-12.16, 1.8, 43.45], [-12.16, 0.66, 41.36], [-14.02, 4.65, 41.25], [-14.02, 3.32, 39.31], [-12.16, 1.94, 39.36], [-12.16, 0.65, 37.4], [-14.02, 4.65, 37.4], [-14.02, 3.34, 35.46], [-12.16, 1.97, 35.46], [-12.16, 0.65, 33.52], [-14.02, 4.65, 33.52], [-14.02, 3.34, 31.58], [-12.16, 1.97, 31.58], [-12.17, 0.66, 29.67], [-14.03, 4.67, 29.7], [-14.04, 3.33, 27.81], [-12.18, 1.94, 27.77], [-12.17, 0.49, 25.89], [-14.16, 4.65, 25.94], [-2.84, 2.96, 42.82], [-0.97, 1.8, 43.45], [-0.97, 0.66, 41.36], [-2.84, 4.65, 41.25], [-2.83, 3.32, 39.31], [-0.97, 1.94, 39.36], [-0.97, 0.65, 37.4], [-2.83, 4.65, 37.4], [-2.83, 3.34, 35.46], [-0.97, 1.97, 35.46], [-0.97, 0.65, 33.52], [-2.83, 4.65, 33.52], [-2.83, 3.34, 31.58], [-0.97, 1.97, 31.58], [-0.99, 0.64, 29.64], [-2.87, 4.64, 29.56], [-2.79, 3.3, 27.6], [-0.95, 1.96, 27.72], [-0.73, 1.0, 25.54], [-3.05, 4.19, 25.38], [-6.57, 2.96, 42.82], [-4.7, 1.8, 43.45], [-4.7, 0.66, 41.36], [-6.56, 4.65, 41.25], [-6.56, 3.32, 39.31], [-4.7, 1.94, 39.36], [-4.7, 0.65, 37.4], [-6.56, 4.65, 37.4], [-6.56, 3.34, 35.46], [-4.7, 1.97, 35.46], [-4.7, 0.65, 33.52], [-6.56, 4.65, 33.52], [-6.56, 3.34, 31.58], [-4.7, 1.97, 31.58], [-4.7, 0.68, 29.6], [-6.53, 4.64, 29.58], [-6.56, 3.44, 27.56], [-4.72, 1.97, 27.57], [-4.56, 0.7, 25.59], [-6.71, 4.81, 25.5]], "relaxed_positions_A": [[-5.07, 0.73, 7.12], [-7.56, 4.64, 7.12], [-6.84, 0.9, 6.95], [-9.32, 4.48, 6.95], [-4.97, 3.57, 8.43], [-7.46, 1.8, 8.44], [-6.87, 3.58, 8.47], [-9.35, 1.79, 8.47], [-4.98, 0.89, 10.05], [-7.47, 4.48, 10.05], [-6.88, 0.91, 10.03], [-9.37, 4.47, 10.03], [-4.98, 3.58, 11.58], [-7.47, 1.79, 11.58], [-6.88, 3.58, 11.58], [-9.36, 1.79, 11.58], [-4.98, 0.9, 13.13], [-7.47, 4.48, 13.13], [-6.88, 0.9, 13.13], [-9.36, 4.48, 13.13], [-4.98, 3.58, 14.68], [-7.47, 1.79, 14.68], [-6.88, 3.58, 14.68], [-9.36, 1.79, 14.68], [-4.98, 0.9, 16.23], [-7.47, 4.48, 16.23], [-6.88, 0.9, 16.23], [-9.36, 4.48, 16.23], [-4.98, 3.58, 17.78], [-7.47, 1.79, 17.78], [-6.88, 3.58, 17.78], [-9.36, 1.79, 17.78], [-4.98, 0.89, 19.32], [-7.47, 4.47, 19.35], [-6.88, 0.9, 19.35], [-9.35, 4.46, 19.37], [-4.97, 3.56, 20.88], [-7.47, 1.8, 20.89], [-6.87, 3.59, 20.94], [-9.36, 1.77, 20.96], [-4.91, 0.84, 22.42], [-7.45, 4.52, 22.48], [-6.8, 0.93, 22.47], [-9.31, 4.45, 22.55], [-4.77, 3.47, 23.99], [-7.4, 1.91, 23.9], [-6.68, 3.65, 24.13], [-9.2, 1.78, 24.09], [-0.1, 0.73, 7.12], [-2.59, 4.64, 7.12], [-1.86, 0.9, 6.95], [-4.35, 4.48, 6.95], [-14.91, 3.57, 8.43], [-2.48, 1.8, 8.44], [-1.89, 3.58, 8.47], [-4.38, 1.79, 8.47], [-0.01, 0.89, 10.05], [-2.49, 4.48, 10.05], [-1.91, 0.91, 10.03], [-4.39, 4.47, 10.03], [-0.01, 3.58, 11.58], [-2.49, 1.79, 11.58], [-1.9, 3.58, 11.58], [-4.39, 1.79, 11.58], [-0.01, 0.9, 13.13], [-2.49, 4.48, 13.13], [-1.91, 0.9, 13.13], [-4.39, 4.48, 13.13], [-0.01, 3.58, 14.68], [-2.49, 1.79, 14.68], [-1.91, 3.58, 14.68], [-4.39, 1.79, 14.68], [-0.01, 0.9, 16.23], [-2.49, 4.48, 16.23], [-1.91, 0.9, 16.23], [-4.39, 4.48, 16.23], [-0.01, 3.58, 17.78], [-2.49, 1.79, 17.78], [-1.91, 3.58, 17.78], [-4.39, 1.79, 17.78], [-0.0, 0.9, 19.33], [-2.49, 4.48, 19.33], [-1.91, 0.9, 19.32], [-4.4, 4.47, 19.34], [-0.0, 3.58, 20.88], [-2.49, 1.8, 20.85], [-1.91, 3.58, 20.88], [-4.39, 1.77, 20.87], [-0.03, 0.92, 22.42], [-2.46, 4.51, 22.41], [-1.93, 0.92, 22.38], [-4.36, 4.42, 22.43], [-14.87, 3.62, 24.02], [-2.38, 1.77, 23.98], [-1.96, 3.69, 24.06], [-4.31, 1.68, 23.97], [-10.05, 0.73, 7.12], [-12.53, 4.64, 7.12], [-11.81, 0.9, 6.95], [-14.29, 4.48, 6.95], [-9.94, 3.57, 8.43], [-12.43, 1.8, 8.44], [-11.84, 3.58, 8.47], [-14.32, 1.79, 8.47], [-9.95, 0.89, 10.05], [-12.44, 4.48, 10.05], [-11.85, 0.91, 10.03], [-14.34, 4.47, 10.03], [-9.95, 3.58, 11.58], [-12.44, 1.79, 11.58], [-11.85, 3.58, 11.58], [-14.33, 1.79, 11.58], [-9.95, 0.9, 13.13], [-12.44, 4.48, 13.13], [-11.85, 0.9, 13.13], [-14.34, 4.48, 13.13], [-9.95, 3.58, 14.68], [-12.44, 1.79, 14.68], [-11.85, 3.58, 14.68], [-14.34, 1.79, 14.68], [-9.95, 0.9, 16.23], [-12.44, 4.48, 16.23], [-11.85, 0.9, 16.23], [-14.34, 4.48, 16.23], [-9.95, 3.58, 17.78], [-12.44, 1.79, 17.78], [-11.85, 3.58, 17.78], [-14.34, 1.79, 17.78], [-9.95, 0.89, 19.36], [-12.44, 4.48, 19.32], [-11.84, 0.89, 19.32], [-14.34, 4.48, 19.32], [-9.97, 3.57, 20.94], [-12.43, 1.79, 20.88], [-11.85, 3.57, 20.81], [-14.34, 1.8, 20.86], [-9.99, 0.85, 22.54], [-12.48, 4.44, 22.39], [-11.86, 0.83, 22.38], [-14.4, 4.5, 22.42], [-10.13, 3.46, 24.0], [-12.57, 1.77, 23.91], [-11.88, 3.4, 23.69], [-14.48, 1.83, 23.94], [-10.3, 2.95, 42.89], [-8.43, 1.79, 43.52], [-8.43, 0.65, 41.43], [-10.29, 4.65, 41.33], [-10.29, 3.32, 39.39], [-8.43, 1.94, 39.43], [-8.43, 0.65, 37.47], [-10.29, 4.65, 37.47], [-10.29, 3.34, 35.53], [-8.43, 1.96, 35.53], [-8.43, 0.65, 33.59], [-10.29, 4.65, 33.59], [-10.29, 3.34, 31.65], [-8.43, 1.96, 31.65], [-8.39, 0.64, 29.7], [-10.28, 4.68, 29.77], [-10.31, 3.24, 27.96], [-8.37, 1.99, 27.76], [-8.9, 0.8, 25.83], [-10.33, 4.51, 26.07], [-14.02, 2.95, 42.89], [-12.16, 1.79, 43.52], [-12.16, 0.65, 41.43], [-14.02, 4.65, 41.33], [-14.02, 3.32, 39.39], [-12.16, 1.94, 39.43], [-12.16, 0.65, 37.47], [-14.02, 4.65, 37.47], [-14.02, 3.34, 35.53], [-12.16, 1.96, 35.53], [-12.16, 0.65, 33.59], [-14.02, 4.65, 33.59], [-14.02, 3.34, 31.65], [-12.16, 1.96, 31.65], [-12.18, 0.65, 29.74], [-14.03, 4.66, 29.77], [-14.04, 3.32, 27.87], [-12.18, 1.9, 27.83], [-12.19, 0.51, 25.89], [-14.16, 4.63, 25.99], [-2.84, 2.95, 42.89], [-0.97, 1.79, 43.52], [-0.97, 0.65, 41.43], [-2.83, 4.65, 41.33], [-2.83, 3.32, 39.39], [-0.97, 1.94, 39.43], [-0.97, 0.65, 37.47], [-2.83, 4.65, 37.47], [-2.83, 3.34, 35.53], [-0.97, 1.96, 35.53], [-0.97, 0.65, 33.59], [-2.83, 4.65, 33.59], [-2.83, 3.34, 31.65], [-0.97, 1.96, 31.65], [-0.99, 0.63, 29.7], [-2.86, 4.64, 29.63], [-2.77, 3.3, 27.66], [-0.95, 1.94, 27.78], [-0.73, 0.99, 25.6], [-3.04, 4.19, 25.43], [-6.57, 2.95, 42.89], [-4.7, 1.79, 43.52], [-4.7, 0.65, 41.43], [-6.56, 4.65, 41.33], [-6.56, 3.32, 39.39], [-4.7, 1.94, 39.43], [-4.7, 0.65, 37.47], [-6.56, 4.65, 37.47], [-6.56, 3.34, 35.53], [-4.7, 1.96, 35.53], [-4.7, 0.65, 33.59], [-6.56, 4.65, 33.59], [-6.56, 3.34, 31.65], [-4.7, 1.96, 31.65], [-4.7, 0.69, 29.65], [-6.53, 4.64, 29.65], [-6.57, 3.44, 27.62], [-4.71, 1.98, 27.61], [-4.55, 0.68, 25.62], [-6.72, 4.82, 25.52]], "largest_force_eV_per_A": 0.019}, "run_times": ["structure search with the learned potential PET-MAD and D3 (224 atoms): 382 s on 16 vCPUs (Intel Xeon).", "r²SCAN+rVV10 potentials and edges of a bulk crystal in our DFT code, 2 runs (2 to 4 atoms): 3 to 4 s each on 16 vCPUs (AMD EPYC).", "HSE06 band edges of a bulk crystal in our DFT code, 2 runs (2 to 4 atoms): 8 s each on 16 vCPUs (Intel Xeon).", "r²SCAN+rVV10 relaxation of a slab in our DFT code, 3 runs (80 to 224 atoms): 60 to 1,809 s each on 16 vCPUs (AMD EPYC, Intel Xeon).", "r²SCAN+rVV10 single point of a slab in our DFT code, 3 runs (80 to 224 atoms): 36 to 270 s each on 16 vCPUs (AMD EPYC, Intel Xeon)."]}